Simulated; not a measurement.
{"material": "R-3m NaLuS₂(10-14) on P3₁21 Te(10-10)", "family": "junctions of semiconductors and insulators", "design": {"substrate": "Te", "film": "NaLuS2", "fit": 1}, "method": "One abrupt interface between two stoichiometric slabs in vacuum, at 0 K, with the film strained to the substrate. Indices are on the axes of each space group's standard setting. Each crystal was relaxed beforehand in r²SCAN+rVV10 in VASP. The learned potential PET-MAD ranked its faces and endings, and with D3 chose the arrangement, and but for magnetic metals and some other magnets set the film's thinning and inner displacements and each slab's far face, which DFT holds as they are. r²SCAN+rVV10 in our DFT code (PAW, 480 eV, dipole correction) relaxed up to 6 Å on each side of the interface, and the same atoms of each slab alone, for up to three pairs of endings. The values are those of the pair with the highest work of separation less the cost of its two cuts, which is the potential's less what the bare slabs gain in DFT. Band edges are those of the unstrained bulk crystals in HSE06, plus any spin–orbit shift from r²SCAN in VASP, lined up by the atoms' potentials in each slab's middle, and followed to the interface along any field there.", "check_against_measurements": {"summary": "The valence offsets were compared with published measurements on 103 pairs, whatever face was measured, and the conduction offsets on 40, many of them derived from measured gaps. They were 0.91 and 0.93 eV off (root mean square). Half of the valence offsets were within 0.38 eV, but 19 missed by over 1 eV, and the worst by 3.9 eV. Sorted afterwards, those with a face that is said to be made neutral by a partly filled plane, or with a warning of a field, did no better than predicting no change, and those with a gap of over 6 eV were about 1.2 eV off. The work and the dipole are unchecked. About a fifth of the library was added after this comparison: most of its magnets, ordered alloys and semimetals, every crystal of over 24 atoms, and those with Pr, Nd or a noble gas.", "properties": {"valence offset": {"bar": "missed, with a mean error in a change of 0.92 eV, against a bar of 0.35 and 1.76 for predicting no change", "least_change_taken_as_resolved": "0.95 eV"}, "conduction offset": {"bar": "missed, with a mean error in a change of 0.70 eV, against a bar of 0.35 and 1.42 for predicting no change", "least_change_taken_as_resolved": "0.95 eV"}}}, "known_limit": "Where our DFT code holds a lanthanide's 4f shell in the core, it uses pslibrary's PAW files with an added f projector. That projector was set by agreement with VASP, so a repeat in VASP isn't wholly independent.", "warnings": ["The 4f electrons of Lu are held in the core, as for a trivalent atom, by pslibrary's PAW files with an added f projector that was set by agreement with VASP.", "Nothing tests how far the two crystals would react in time, or whether this interface could be grown. Other faces, endings or oxygen contents can give very different values."], "substrate": {"formula": "Te", "space_group": "P3_121", "lattice_lengths_A": [4.467, 4.467, 5.95], "face": "(10-10)", "cells_in_the_ending": 1, "outer_planes_before_relaxing": "Te, Te at 1.0 Å, Te at 2.1 Å", "hse06_gap_eV": 0.41, "r2scan_rvv10_gap_without_spin_orbit_coupling_eV": 0.34, "spin_orbit_coupling_included": true, "bare_ionisation_energy_eV": 4.7, "bare_electron_affinity_eV": 4.29}, "film": {"formula": "NaLuS2", "space_group": "R-3m", "lattice_lengths_A": [3.865, 3.865, 19.616], "face": "(10-14)", "cells_in_the_ending": 1, "outer_planes_before_relaxing": "NaLuS₂, NaLuS₂ at 2.9 Å", "on_the_relaxed_bare_face": "each element's outermost atom lies at a depth of 0.0 Å for S, 0.1 Å for Na and 0.3 Å for Lu", "note": "The lattice lengths are the unstrained crystal's, and the bare levels the strained film's.", "hse06_gap_eV": 3.25, "r2scan_rvv10_gap_without_spin_orbit_coupling_eV": 2.73, "spin_orbit_coupling_included": true, "bare_ionisation_energy_eV": 5.78, "bare_electron_affinity_eV": 2.54}, "fit": "5 cells of NaLuS₂(10-14) on 6 of Te(10-10), with [3-2-1-1] along [1-210], in 159.5 Å² and 248 atoms; the film is strained by +3.3% and +0.9% in the plane and −0.6% along its normal", "values": {"valence_offset_eV": -1.3, "conduction_offset_eV": 1.53, "work_of_separation_J_per_m2": 0.31, "shortest_distance_across_A": 3.1, "interface_dipole_eV": -0.22, "alignment": "straddling (type I), with the lower conduction edge in Te and the higher valence edge in Te"}, "standard_errors": {}, "definitions": {"valence_offset_eV": "The film's valence edge less the substrate's.", "conduction_offset_eV": "The film's conduction edge less the substrate's.", "work_of_separation_J_per_m2": "The energy to part the interface into two relaxed slabs, with the film still strained.", "shortest_distance_across_A": "The shortest distance between an atom of the substrate and one of the film.", "interface_dipole_eV": "How far joining raises the film's levels against the substrate's, from where a common vacuum level puts them."}, "search": ["the learned potential PET-MAD, with D3's dispersion, relaxed 32 placings, and has a work of separation of 0.36 J/m² for this one", "Te ends, before relaxing and in one cell of its face, in Te, Te at 1.0 Å, Te at 2.1 Å", "NaLuS₂ ends, before relaxing and in one cell of its face, in NaLuS₂, NaLuS₂ at 2.9 Å"], "other_endings": [], "bonding": "shortest distance across 3.10 Å (S–Te, the film's atom first); contacts within 1.17 times their covalent radii and 0.7 Å of both atoms' shortest: Lu–Te 1.9 per nm² at 3.20–3.47 Å, Na–Te 0.6 per nm² at 3.40 Å", "structure": {"cell_A": [[8.933, 0.0, 0.0], [0.0, 17.851, 0.0], [0.0, 0.0, 56.0]], "symbols": "Te Te Te Te Te Te Te Te Te Te Te Te Te Te Te Te Te Te Te Te Te Te Te Te Te Te Te Te Te Te Te Te Te Te Te Te Te Te Te Te Te Te Te Te Te Te Te Te Te Te Te Te Te Te Te Te Te Te Te Te Te Te Te Te Te Te Te Te Te Te Te Te Te Te Te Te Te Te Te Te Te Te Te Te Te Te Te Te Te Te Te Te Te Te Te Te Te Te Te Te Te Te Te Te Te Te Te Te S Na Lu S S Na Lu S S Na Lu S S Na Lu S S Na Lu S S Na Lu S S Na Lu S S Na Lu S S Na Lu S S Na Lu S S Na Lu S S Na Lu S S Na Lu S S Na Lu S S Na Lu S S Na Lu S S Na Lu S S Na Lu S S Na Lu S S Na Lu S S Na Lu S S Na Lu S S Na Lu S S Na Lu S S Na Lu S S Na Lu S S Na Lu S S Na Lu S S Na Lu S S Na Lu S S Na Lu S S Na Lu S S Na Lu S S Na Lu S S Na Lu S", "substrate_atoms": 108, "positions_from_the_learned_potential_A": [[2.75, 17.74, 7.5], [1.07, 1.9, 8.41], [2.82, 3.88, 9.52], [0.57, 17.84, 11.42], [3.28, 1.98, 12.43], [0.59, 3.97, 13.46], [2.83, 0.0, 15.28], [1.05, 1.98, 16.3], [2.83, 3.97, 17.33], [0.59, 0.0, 19.14], [3.28, 1.98, 20.17], [0.59, 3.97, 21.2], [2.83, 0.0, 23.01], [1.05, 1.98, 24.04], [2.78, 4.0, 25.07], [0.75, 17.81, 27.11], [3.41, 1.96, 28.0], [0.82, 4.0, 28.88], [2.75, 5.84, 7.5], [1.07, 7.85, 8.41], [2.82, 9.83, 9.52], [0.57, 5.94, 11.42], [3.28, 7.93, 12.43], [0.59, 9.92, 13.46], [2.83, 5.95, 15.28], [1.05, 7.93, 16.3], [2.83, 9.92, 17.33], [0.59, 5.95, 19.14], [3.28, 7.93, 20.17], [0.59, 9.92, 21.2], [2.83, 5.95, 23.01], [1.05, 7.93, 24.04], [2.76, 9.93, 25.07], [0.4, 6.1, 27.1], [3.18, 8.01, 28.04], [0.47, 10.1, 29.11], [2.75, 11.79, 7.5], [1.07, 13.8, 8.41], [2.82, 15.78, 9.52], [0.57, 11.89, 11.42], [3.28, 13.88, 12.43], [0.59, 15.87, 13.46], [2.83, 11.9, 15.28], [1.05, 13.88, 16.3], [2.83, 15.87, 17.33], [0.59, 11.9, 19.14], [3.28, 13.88, 20.17], [0.59, 15.87, 21.2], [2.83, 11.9, 23.01], [1.05, 13.88, 24.04], [2.85, 15.86, 25.03], [0.44, 11.98, 26.99], [3.18, 14.02, 28.02], [0.18, 15.86, 29.14], [7.22, 17.74, 7.5], [5.54, 1.9, 8.41], [7.28, 3.88, 9.52], [5.04, 17.84, 11.42], [7.75, 1.98, 12.43], [5.06, 3.97, 13.46], [7.29, 0.0, 15.28], [5.52, 1.98, 16.3], [7.29, 3.97, 17.33], [5.06, 0.0, 19.14], [7.75, 1.98, 20.17], [5.06, 3.97, 21.2], [7.29, 0.0, 23.01], [5.52, 1.98, 24.04], [7.26, 3.98, 25.06], [5.19, 0.05, 26.81], [7.96, 1.99, 28.06], [5.24, 3.95, 28.85], [7.22, 5.84, 7.5], [5.54, 7.85, 8.41], [7.28, 9.83, 9.52], [5.04, 5.94, 11.42], [7.75, 7.93, 12.43], [5.06, 9.92, 13.46], [7.29, 5.95, 15.28], [5.52, 7.93, 16.3], [7.29, 9.92, 17.33], [5.06, 5.95, 19.14], [7.75, 7.93, 20.17], [5.06, 9.92, 21.2], [7.29, 5.95, 23.01], [5.52, 7.93, 24.04], [7.23, 9.94, 25.08], [5.0, 6.11, 27.02], [7.57, 8.05, 28.31], [4.85, 10.08, 28.92], [7.22, 11.79, 7.5], [5.54, 13.8, 8.41], [7.28, 15.78, 9.52], [5.04, 11.89, 11.42], [7.75, 13.88, 12.43], [5.06, 15.87, 13.46], [7.29, 11.9, 15.28], [5.52, 13.88, 16.3], [7.29, 15.87, 17.33], [5.06, 11.9, 19.14], [7.75, 13.88, 20.17], [5.06, 15.87, 21.2], [7.29, 11.9, 23.01], [5.52, 13.88, 24.04], [7.31, 15.87, 25.05], [4.86, 12.02, 26.88], [7.54, 13.88, 27.97], [4.83, 16.1, 28.92], [3.2, 11.83, 48.5], [2.16, 14.58, 48.4], [7.4, 16.42, 48.2], [8.19, 13.8, 48.3], [7.55, 16.35, 45.64], [2.93, 11.96, 45.66], [8.33, 13.73, 45.65], [1.92, 14.7, 45.56], [8.36, 13.72, 42.96], [7.33, 16.46, 42.88], [1.97, 14.67, 42.88], [2.72, 12.05, 42.8], [2.02, 14.66, 40.22], [8.14, 13.82, 40.13], [2.78, 12.04, 40.13], [7.11, 16.55, 40.05], [2.83, 12.02, 37.47], [1.8, 14.75, 37.39], [7.16, 16.54, 37.39], [7.92, 13.92, 37.31], [7.2, 16.52, 34.71], [2.61, 12.12, 34.59], [7.93, 13.91, 34.62], [1.54, 14.87, 34.6], [8.03, 13.84, 31.97], [5.15, 13.05, 31.84], [8.84, 11.23, 32.02], [2.33, 12.25, 31.77], [4.99, 15.4, 48.5], [3.95, 0.3, 48.4], [0.26, 2.14, 48.2], [1.04, 17.37, 48.3], [0.41, 2.07, 45.64], [4.72, 15.53, 45.66], [1.19, 17.3, 45.65], [3.71, 0.42, 45.56], [1.21, 17.29, 42.96], [0.18, 2.17, 42.88], [3.75, 0.39, 42.88], [4.51, 15.62, 42.8], [3.81, 0.38, 40.22], [0.99, 17.39, 40.13], [4.56, 15.61, 40.13], [8.89, 2.27, 40.05], [4.62, 15.59, 37.47], [3.59, 0.47, 37.39], [0.01, 2.26, 37.39], [0.77, 17.49, 37.31], [0.04, 2.24, 34.72], [4.39, 15.68, 34.67], [0.79, 17.49, 34.63], [3.36, 0.59, 34.61], [0.94, 17.48, 31.99], [6.98, 16.67, 31.8], [1.67, 14.8, 32.01], [4.11, 15.77, 31.96], [6.77, 1.12, 48.5], [5.74, 3.87, 48.4], [2.04, 5.71, 48.2], [2.83, 3.09, 48.3], [2.19, 5.64, 45.64], [6.5, 1.25, 45.66], [2.98, 3.02, 45.65], [5.49, 3.99, 45.56], [3.0, 3.01, 42.96], [1.97, 5.74, 42.88], [5.54, 3.96, 42.88], [6.3, 1.34, 42.8], [5.6, 3.95, 40.22], [2.78, 3.11, 40.13], [6.35, 1.32, 40.13], [1.75, 5.84, 40.05], [6.41, 1.31, 37.47], [5.37, 4.04, 37.39], [1.8, 5.83, 37.39], [2.56, 3.21, 37.31], [1.83, 5.81, 34.72], [6.18, 1.42, 34.58], [2.57, 3.21, 34.62], [5.11, 4.16, 34.61], [2.66, 3.12, 31.99], [8.68, 2.36, 31.83], [3.48, 0.53, 32.03], [5.88, 1.53, 31.73], [8.56, 4.69, 48.5], [7.52, 7.44, 48.4], [3.83, 9.28, 48.2], [4.61, 6.66, 48.3], [3.98, 9.21, 45.64], [8.29, 4.82, 45.66], [4.76, 6.59, 45.65], [7.28, 7.56, 45.56], [4.79, 6.58, 42.96], [3.75, 9.31, 42.88], [7.33, 7.53, 42.88], [8.08, 4.91, 42.8], [7.38, 7.52, 40.22], [4.56, 6.68, 40.13], [8.14, 4.89, 40.13], [3.53, 9.41, 40.05], [8.19, 4.88, 37.47], [7.16, 7.61, 37.39], [3.59, 9.4, 37.39], [4.34, 6.78, 37.31], [3.63, 9.38, 34.72], [7.95, 4.97, 34.61], [4.36, 6.77, 34.61], [6.92, 7.72, 34.59], [4.47, 6.75, 31.95], [1.57, 5.9, 31.83], [5.22, 4.11, 31.99], [7.66, 5.11, 31.83], [1.41, 8.26, 48.5], [0.38, 11.01, 48.4], [5.62, 12.85, 48.2], [6.4, 10.23, 48.3], [5.77, 12.78, 45.64], [1.14, 8.39, 45.66], [6.55, 10.16, 45.65], [0.13, 11.13, 45.56], [6.57, 10.15, 42.96], [5.54, 12.88, 42.88], [0.18, 11.1, 42.88], [0.94, 8.48, 42.8], [0.24, 11.09, 40.22], [6.35, 10.25, 40.13], [0.99, 8.46, 40.13], [5.32, 12.98, 40.05], [1.05, 8.45, 37.47], [0.01, 11.18, 37.39], [5.37, 12.97, 37.39], [6.13, 10.35, 37.31], [5.41, 12.94, 34.72], [0.81, 8.54, 34.64], [6.16, 10.33, 34.63], [8.71, 11.3, 34.62], [6.3, 10.28, 32.0], [3.36, 9.51, 31.86], [7.04, 7.64, 31.99], [0.58, 8.62, 31.87]], "relaxed_positions_A": [[2.75, 17.74, 7.5], [1.07, 1.9, 8.41], [2.82, 3.88, 9.52], [0.57, 17.84, 11.42], [3.28, 1.98, 12.43], [0.59, 3.97, 13.46], [2.83, 0.0, 15.28], [1.05, 1.98, 16.3], [2.83, 3.97, 17.33], [0.59, 0.0, 19.14], [3.28, 1.98, 20.17], [0.59, 3.97, 21.2], [2.83, 0.0, 23.01], [1.05, 1.98, 24.04], [2.79, 3.98, 25.06], [0.72, 17.78, 27.06], [3.4, 1.93, 27.96], [0.79, 3.98, 28.85], [2.75, 5.84, 7.5], [1.07, 7.85, 8.41], [2.82, 9.83, 9.52], [0.57, 5.94, 11.42], [3.28, 7.93, 12.43], [0.59, 9.92, 13.46], [2.83, 5.95, 15.28], [1.05, 7.93, 16.3], [2.83, 9.92, 17.33], [0.59, 5.95, 19.14], [3.28, 7.93, 20.17], [0.59, 9.92, 21.2], [2.83, 5.95, 23.01], [1.05, 7.93, 24.04], [2.78, 9.93, 25.07], [0.44, 6.07, 27.06], [3.2, 7.96, 28.01], [0.49, 10.07, 29.1], [2.75, 11.79, 7.5], [1.07, 13.8, 8.41], [2.82, 15.78, 9.52], [0.57, 11.89, 11.42], [3.28, 13.88, 12.43], [0.59, 15.87, 13.46], [2.83, 11.9, 15.28], [1.05, 13.88, 16.3], [2.83, 15.87, 17.33], [0.59, 11.9, 19.14], [3.28, 13.88, 20.17], [0.59, 15.87, 21.2], [2.83, 11.9, 23.01], [1.05, 13.88, 24.04], [2.84, 15.86, 25.04], [0.47, 11.94, 26.96], [3.19, 13.97, 27.97], [0.18, 15.88, 29.1], [7.22, 17.74, 7.5], [5.54, 1.9, 8.41], [7.28, 3.88, 9.52], [5.04, 17.84, 11.42], [7.75, 1.98, 12.43], [5.06, 3.97, 13.46], [7.29, 0.0, 15.28], [5.52, 1.98, 16.3], [7.29, 3.97, 17.33], [5.06, 0.0, 19.14], [7.75, 1.98, 20.17], [5.06, 3.97, 21.2], [7.29, 0.0, 23.01], [5.52, 1.98, 24.04], [7.27, 3.97, 25.05], [5.18, 0.01, 26.8], [7.93, 1.97, 28.02], [5.22, 3.92, 28.83], [7.22, 5.84, 7.5], [5.54, 7.85, 8.41], [7.28, 9.83, 9.52], [5.04, 5.94, 11.42], [7.75, 7.93, 12.43], [5.06, 9.92, 13.46], [7.29, 5.95, 15.28], [5.52, 7.93, 16.3], [7.29, 9.92, 17.33], [5.06, 5.95, 19.14], [7.75, 7.93, 20.17], [5.06, 9.92, 21.2], [7.29, 5.95, 23.01], [5.52, 7.93, 24.04], [7.24, 9.94, 25.08], [5.01, 6.06, 26.98], [7.59, 8.04, 28.24], [4.89, 10.03, 28.9], [7.22, 11.79, 7.5], [5.54, 13.8, 8.41], [7.28, 15.78, 9.52], [5.04, 11.89, 11.42], [7.75, 13.88, 12.43], [5.06, 15.87, 13.46], [7.29, 11.9, 15.28], [5.52, 13.88, 16.3], [7.29, 15.87, 17.33], [5.06, 11.9, 19.14], [7.75, 13.88, 20.17], [5.06, 15.87, 21.2], [7.29, 11.9, 23.01], [5.52, 13.88, 24.04], [7.3, 15.86, 25.05], [4.9, 11.98, 26.87], [7.57, 13.86, 27.91], [4.8, 16.05, 28.92], [3.19, 11.83, 48.5], [2.15, 14.58, 48.4], [7.39, 16.43, 48.2], [8.18, 13.8, 48.3], [7.54, 16.35, 45.64], [2.92, 11.96, 45.66], [8.32, 13.73, 45.65], [1.91, 14.7, 45.55], [8.35, 13.73, 42.96], [7.32, 16.46, 42.88], [1.96, 14.68, 42.88], [2.71, 12.05, 42.8], [2.01, 14.66, 40.22], [8.13, 13.82, 40.13], [2.77, 12.04, 40.13], [7.09, 16.56, 40.05], [2.82, 12.03, 37.47], [1.79, 14.76, 37.39], [7.15, 16.54, 37.39], [7.9, 13.92, 37.3], [7.21, 16.52, 34.71], [2.6, 12.11, 34.61], [7.92, 13.92, 34.63], [1.54, 14.87, 34.61], [8.05, 13.86, 31.96], [5.15, 13.04, 31.86], [8.83, 11.25, 32.03], [2.32, 12.25, 31.75], [4.97, 15.4, 48.5], [3.94, 0.3, 48.4], [0.25, 2.15, 48.2], [1.03, 17.37, 48.3], [0.4, 2.07, 45.64], [4.71, 15.54, 45.66], [1.18, 17.3, 45.65], [3.7, 0.42, 45.55], [1.2, 17.3, 42.96], [0.17, 2.18, 42.88], [3.74, 0.39, 42.88], [4.5, 15.62, 42.8], [3.8, 0.38, 40.22], [0.98, 17.39, 40.13], [4.55, 15.61, 40.13], [8.88, 2.28, 40.05], [4.61, 15.6, 37.47], [3.58, 0.48, 37.39], [0.0, 2.26, 37.39], [0.76, 17.49, 37.3], [0.05, 2.23, 34.72], [4.39, 15.68, 34.68], [0.79, 17.49, 34.64], [3.35, 0.6, 34.61], [0.94, 17.46, 31.98], [6.97, 16.67, 31.85], [1.67, 14.79, 32.04], [4.12, 15.78, 31.94], [6.76, 1.12, 48.5], [5.73, 3.87, 48.4], [2.03, 5.72, 48.2], [2.82, 3.09, 48.3], [2.18, 5.64, 45.64], [6.49, 1.25, 45.66], [2.96, 3.02, 45.65], [5.48, 3.99, 45.55], [2.99, 3.02, 42.96], [1.96, 5.75, 42.88], [5.53, 3.96, 42.88], [6.28, 1.34, 42.8], [5.58, 3.95, 40.22], [2.77, 3.11, 40.13], [6.34, 1.33, 40.13], [1.73, 5.85, 40.05], [6.39, 1.31, 37.47], [5.36, 4.05, 37.39], [1.79, 5.83, 37.39], [2.54, 3.21, 37.3], [1.84, 5.81, 34.71], [6.17, 1.42, 34.6], [2.56, 3.21, 34.63], [5.1, 4.16, 34.6], [2.66, 3.13, 31.98], [8.67, 2.36, 31.86], [3.47, 0.54, 32.05], [5.87, 1.54, 31.7], [8.55, 4.69, 48.5], [7.51, 7.44, 48.4], [3.82, 9.29, 48.2], [4.6, 6.66, 48.3], [3.97, 9.21, 45.64], [8.28, 4.82, 45.66], [4.75, 6.59, 45.65], [7.27, 7.56, 45.55], [4.77, 6.59, 42.96], [3.74, 9.32, 42.88], [7.32, 7.53, 42.88], [8.07, 4.91, 42.8], [7.37, 7.52, 40.22], [4.55, 6.68, 40.13], [8.13, 4.9, 40.13], [3.52, 9.42, 40.05], [8.18, 4.88, 37.47], [7.15, 7.62, 37.39], [3.58, 9.4, 37.39], [4.33, 6.78, 37.3], [3.63, 9.38, 34.72], [7.95, 4.97, 34.62], [4.35, 6.78, 34.62], [6.91, 7.73, 34.59], [4.47, 6.74, 31.95], [1.57, 5.91, 31.86], [5.21, 4.12, 32.02], [7.65, 5.11, 31.81], [1.4, 8.26, 48.5], [0.37, 11.01, 48.4], [5.61, 12.86, 48.2], [6.39, 10.23, 48.3], [5.76, 12.78, 45.64], [1.13, 8.39, 45.66], [6.54, 10.16, 45.65], [0.12, 11.13, 45.55], [6.56, 10.16, 42.96], [5.53, 12.89, 42.88], [0.17, 11.11, 42.88], [0.92, 8.48, 42.8], [0.22, 11.09, 40.22], [6.34, 10.25, 40.13], [0.98, 8.47, 40.13], [5.31, 12.99, 40.05], [1.03, 8.45, 37.47], [0.0, 11.19, 37.39], [5.36, 12.97, 37.39], [6.12, 10.35, 37.3], [5.42, 12.93, 34.71], [0.81, 8.54, 34.65], [6.15, 10.34, 34.64], [8.7, 11.3, 34.61], [6.3, 10.28, 31.98], [3.35, 9.5, 31.9], [7.03, 7.63, 32.02], [0.57, 8.63, 31.84]], "largest_force_eV_per_A": 0.076}, "run_times": ["structure search with the learned potential PET-MAD and D3 (248 atoms): 309 s on 16 vCPUs (AMD EPYC).", "r²SCAN+rVV10 potentials and edges of a bulk crystal in our DFT code (3 atoms): 4 s on 16 vCPUs (AMD EPYC).", "HSE06 band edges of a bulk crystal in our DFT code (3 atoms): 7 s on 16 vCPUs (AMD EPYC).", "r²SCAN+rVV10 potentials and edges of a bulk crystal in our DFT code (4 atoms): 4 s on 16 vCPUs (AMD EPYC).", "HSE06 band edges of a bulk crystal in our DFT code (4 atoms): 17 s on 16 vCPUs (AMD EPYC).", "r²SCAN+rVV10 relaxation of a slab in our DFT code (248 atoms): 4,556 s on 60 vCPUs (Intel Xeon).", "r²SCAN+rVV10 single point of a slab in our DFT code (248 atoms): 3,887 s on 60 vCPUs (Intel Xeon).", "r²SCAN+rVV10 relaxation of a slab in our DFT code (108 atoms): 150 s on 16 vCPUs (AMD EPYC).", "r²SCAN+rVV10 single point of a slab in our DFT code (108 atoms): 161 s on 16 vCPUs (AMD EPYC).", "r²SCAN+rVV10 relaxation of a slab in our DFT code (140 atoms): 701 s on 16 vCPUs (Intel Xeon).", "r²SCAN+rVV10 single point of a slab in our DFT code (140 atoms): 676 s on 16 vCPUs (Intel Xeon)."]}